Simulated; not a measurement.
{"formula": "BaLa5P6", "space_group": "C2/m", "property": "orbital make-up of the electronic states", "method": {"name": "r²SCAN+rVV10, with Löwdin's projections of the states", "program": "our DFT code", "known_error": "In our tests on 61 crystals, our DFT code and VASP agreed within 0.05 eV on a centre and 1 point on a share nine times in ten, but another choice of orbitals often changes a share by 10 to 60% of itself, and typically moves a centre by 0.1 eV, or by 0.3 for an early metal's d and 0.7 for a metal's p."}, "notes": ["Our DFT code projects the states on free atoms' orbitals, made orthogonal by Löwdin's method, and our own script averages over energy, so counts and shares are approximate.", "A shell's centre is the mean energy of the middle 80% of its filled states, over all its element's atoms, and its marks are the means around their 10% and 90% points. Its count includes its share of the bonds, so a formally empty shell has one too.", "Energies are from the Fermi level, and states are counted down to −12 eV, or −17 for Ba 5p, La 5d and P 3p. A shell may have gaps between its marks, so its centre is a mean and needn't be a level. Weight in a distant band can pull a mark far out, and the centre too.", "Densities of states are of both spins, and are converged to about 5%, except beside narrow peaks and in dips. Those at the Fermi level are averaged over about 0.1 eV, so beside a steep edge they take in its tail.", "The rest of the states lies in shells that aren't named, such as most elements' outer s, or in no orbital, as between the atoms. Most metals' empty p shells aren't projected on, so their neighbours' counts and shares take in part of that weight.", "The empty d shell of Ba is projected on for the shares, and not for the counts.", "The d shells of Ba and La are wide enough to take in part of the neighbours' states, so their weight in the filled states and at the Fermi level can be too high.", "The f shell of La is empty in the free atom, so its count is mixed in from other states, and its weight in the filled states and at the Fermi level depends much on the projection.", "These states are calculated without spin–orbit coupling, which would split Ba 5p."], "structure": {"cell": {"a": 7.503, "b": 13.001, "c": 7.487, "beta": 109.55}, "sites": [["Ba", "2a", 0, 0, 0], ["La", "2d", 0, 0.5, 0.5], ["La", "4g", 0, 0.3325, 0], ["La", "4h", 0, 0.1649, 0.5], ["P", "4i", 0.2625, 0, 0.7417], ["P", "8j", 0.2394, 0.3256, 0.7426]], "relaxed_in": "r²SCAN+rVV10", "starting_structure": "a guess, made by putting other elements into a known structure and scaling its cell"}, "values": {"filled_shells": {"Ba 5p": {"electrons_per_atom": 6.0, "centre_eV": -12.03, "lower_mark_eV": -12.1, "upper_mark_eV": -10.6}, "La 5d": {"electrons_per_atom": 1.9, "centre_eV": null, "lower_mark_eV": null, "upper_mark_eV": -0.5}, "La 4f": {"electrons_per_atom": 0.2, "centre_eV": -0.72, "lower_mark_eV": -4.0, "upper_mark_eV": -0.1}, "P 3p": {"electrons_per_atom": 4.0, "centre_eV": -1.05, "lower_mark_eV": -2.6, "upper_mark_eV": -0.3}}, "states_at_the_fermi_level_per_eV_per_atom": 0.65, "mean_states_per_eV_per_atom_in_ranges_from_the_fermi_level": {"−1.5 to 0 eV": 1.48, "−0.3 to 0 eV": 0.94, "0 to 0.3 eV": 0.28, "0 to 1.5 eV": 0.12}, "shares_at_the_fermi_level_percent": {"P 3p": 75, "La 5d": 11, "La 4f": 8, "Ba 5d": 3, "the rest": 4}, "states_at_the_fermi_level_per_eV_per_atom_of_its_element": {"Ba 5d": 0.23, "La 5d": 0.16, "La 4f": 0.13, "P 3p": 0.96}}, "ground_state": {"method": "r²SCAN+rVV10", "program": "our DFT code", "energy_above_hull_meV_per_atom": 86, "magnetic_order": "none"}, "notes_on_the_results": {"notes": ["Part of La 5d lies far down, among the s bands, which pull its lower mark down to −8.3 eV, and can pull its centre too, which comes out at −1.87 eV, so neither is given as a value.", "Within 1.5 eV of the Fermi level the density of states, per eV and atom and averaged over about 0.1 eV, is highest (1.97) at −0.95 eV. It stays above half of that from −1.43 to −0.23 eV. Unaveraged, it is under 0.002, as in a gap or a very light band, from about +0.35 to +0.70 eV."]}, "run_times": {"this_property": ["Our DFT code, r²SCAN+rVV10 single point with density of states, 2 runs (12 atoms, 180 k-points, 1,210-point k-mesh for the density of states): 60 to 79 s each on 16 vCPUs (AMD EPYC).", "Of these, the runs added for the analysis of the shells (methods run: r²SCAN+rVV10) used 16 vCPU-minutes.", "Of these, the runs added for the analysis of the Fermi level (methods run: r²SCAN+rVV10) used 21 vCPU-minutes.", "A calculation may also rest on runs that weren't added for it."]}}